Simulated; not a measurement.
{"formula": "La3PdIn5", "space_group": "P-62m", "property": "orbital make-up of the electronic states", "method": {"name": "r²SCAN, with Löwdin's projections of the states", "program": "our DFT code", "known_error": "In our tests on 61 crystals, our DFT code and VASP agreed within 0.05 eV on a centre and 1 point on a share nine times in ten, but another choice of orbitals often changes a share by 10 to 60% of itself, and typically moves a centre by 0.1 eV, or by 0.3 for an early metal's d and 0.7 for a metal's p."}, "notes": ["Our DFT code projects the states on free atoms' orbitals, made orthogonal by Löwdin's method, and our own script averages over energy, so counts and shares are approximate.", "A shell's centre is the mean energy of the middle 80% of its filled states, over all its element's atoms, and its marks are the means around their 10% and 90% points. Its count includes its share of the bonds, so a formally empty shell has one too.", "Energies are from the Fermi level, and states are counted down to −12 eV, or −17 for La 5d, In 5s and In 5p. A shell may have gaps between its marks, so its centre is a mean and needn't be a level. Weight in a distant band can pull a mark far out, and the centre too.", "Densities of states are of both spins, and are converged to about 5%, except beside narrow peaks and in dips. Those at the Fermi level are averaged over about 0.1 eV, so beside a steep edge they take in its tail.", "The rest of the states lies in shells that aren't named, such as most elements' outer s, or in no orbital, as between the atoms. Most metals' empty p shells aren't projected on, so their neighbours' counts and shares take in part of that weight.", "The d shell of La is wide enough to take in part of the neighbours' states, so its weight in the filled states and at the Fermi level can be too high.", "The f shell of La is empty in the free atom, so its count is mixed in from other states, and its weight in the filled states and at the Fermi level depends much on the projection.", "These states are calculated without spin–orbit coupling, which would split In 5p."], "values": {"filled_shells": {"La 5d": {"electrons_per_atom": 2.1, "centre_eV": -1.9, "lower_mark_eV": -5.7, "upper_mark_eV": -0.4}, "La 4f": {"electrons_per_atom": 0.1, "centre_eV": -1.52, "lower_mark_eV": -4.0, "upper_mark_eV": -0.3}, "Pd 4d": {"electrons_per_atom": 9.2, "centre_eV": -3.22, "lower_mark_eV": -4.0, "upper_mark_eV": -2.5}, "In 5s": {"electrons_per_atom": 1.1, "centre_eV": -5.76, "lower_mark_eV": -7.7, "upper_mark_eV": -2.6}, "In 5p": {"electrons_per_atom": 2.1, "centre_eV": -2.25, "lower_mark_eV": -6.0, "upper_mark_eV": -0.6}}, "states_at_the_fermi_level_per_eV_per_atom": 0.4, "mean_states_per_eV_per_atom_in_ranges_from_the_fermi_level": {"−1.5 to 0 eV": 0.67, "−0.3 to 0 eV": 0.29, "0 to 0.3 eV": 0.57, "0 to 1.5 eV": 0.66}, "shares_at_the_fermi_level_percent": {"La 5d": 49, "In 5p": 27, "In 5s": 9, "Pd 4d": 5, "La 4f": 5, "the rest": 5}, "states_at_the_fermi_level_per_eV_per_atom_of_its_element": {"La 5d": 0.59, "La 4f": 0.058, "Pd 4d": 0.18, "In 5s": 0.063, "In 5p": 0.19}}, "structure": {"cell": {"a": 7.71, "c": 4.722}, "sites": [["La", "3f", 0.3974, 0, 0], ["Pd", "1a", 0, 0, 0], ["In", "2d", "1/3", "2/3", 0.5], ["In", "3g", 0.765, 0, 0.5]], "relaxed_in": "r²SCAN", "starting_structure": "a guess, made by putting other elements into another crystal's structure, and relaxing or resizing it with learned potentials"}, "ground_state": {"method": "r²SCAN", "program": "our DFT code", "energy_above_hull_meV_per_atom": 0, "magnetic_order": "none"}, "notes_on_the_results": {"notes": ["Within 1.5 eV of the Fermi level the density of states, per eV and atom and averaged over about 0.1 eV, is highest (1.18) at +1.45 eV. Within 1.5 eV of the Fermi level it is lowest (0.29) at −0.15 eV."]}, "run_times": {"this_property": ["Our DFT code, r²SCAN single point with density of states (9 atoms, 288 k-points, 1,400-point k-mesh for the density of states): 30 s on 16 vCPUs (AMD EPYC)."]}}